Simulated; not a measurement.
{"formula": "La2Au3Si3", "space_group": "Pmmn", "property": "Bader charges", "method": {"name": "r²SCAN, with Bader's analysis of the density", "program": "our DFT code", "known_error": "In our tests on over 100 crystals, our DFT code's and VASP's mean charges of an element differed by 0.01 e in the median, and by about 0.3 e at most, in perchlorates, where our DFT code's match a calculation with all the electrons."}, "notes": ["Sites are numbered by element in the order of the structure's list, and are given only where an element's atoms differ by 0.05 e or more.", "A Bader charge is not an oxidation state: in a salt it's usually smaller, and in an alloy it also counts how the atoms share the space.", "Our own script averages the atoms' charges, and gives any maximum of the density on a bond between two like atoms of a non-metal or metalloid to those atoms.", "Electrons between the atoms, as in an electride, count as an atom's unless the density has a maximum there.", "The values leave out spin–orbit coupling."], "values": {"mean_charges_e": {"La": 1.62, "Au": -1.06, "Si": -0.02}, "charges_of_unlike_sites_e": {"Au1": -0.88, "Au2": -1.41, "Au3": -0.89, "Si1": 0.24, "Si2": -0.33, "Si3": 0.02}, "mean_basin_volumes_Å3": {"La": 21.7, "Au": 23.9, "Si": 17.7}}, "structure": {"origin_choice": 2, "cell": {"a": 4.345, "b": 4.366, "c": 17.716}, "sites": [["La", "2a", 0.25, 0.25, 0.143], ["La", "2b", 0.25, 0.75, 0.6432], ["Au", "2a", 0.25, 0.25, 0.5031], ["Au", "2a", 0.25, 0.25, 0.7814], ["Au", "2b", 0.25, 0.75, -0.0001], ["Si", "2a", 0.25, 0.25, 0.9203], ["Si", "2b", 0.25, 0.75, 0.2867], ["Si", "2b", 0.25, 0.75, 0.4211]], "relaxed_in": "r²SCAN", "starting_structure": "a guess, made by putting other elements into another crystal's structure, and relaxing or resizing it with learned potentials"}, "ground_state": {"method": "r²SCAN", "program": "our DFT code", "energy_above_hull_meV_per_atom": 2, "magnetic_order": "none"}, "run_times": {"this_property": ["Our DFT code, r²SCAN single point with Bader charges (16 atoms, 256 k-points): 22 s on 16 vCPUs (Intel Xeon)."]}}